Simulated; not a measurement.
{"formula": "LuAg5F8", "space_group": "I-4", "property": "orbital make-up of the electronic states", "method": {"name": "r²SCAN, with Löwdin's projections of the states", "program": "our DFT code", "known_error": "In our tests on 61 crystals, our DFT code and VASP agreed within 0.05 eV on a centre and 1 point on a share nine times in ten, but another choice of orbitals often changes a share by 10 to 60% of itself, and typically moves a centre by 0.1 eV, or by 0.3 for an early metal's d and 0.7 for a metal's p."}, "notes": ["Our DFT code projects the states on free atoms' orbitals, made orthogonal by Löwdin's method, and our own script averages over energy, so counts and shares are approximate.", "A shell's centre is the mean energy of the middle 80% of its filled states, over all its element's atoms, and its marks are the means around their 10% and 90% points. Its count includes its share of the bonds, so a formally empty shell has one too.", "What a shell has below the lowest energy that is counted, as in the 2s bands of N, O and F, is left out, so its count can be short.", "Energies are from the valence-band top, and states are counted down to −12 eV. A shell may have gaps between its marks, so its centre is a mean and needn't be a level. Weight in a distant band can pull a mark far out, and the centre too.", "The shares of the highest filled and the lowest empty state are means over any states that are degenerate with them. Those within 0.3 eV can differ, since a flatter band nearby can outweigh that state.", "The d shell of Lu is wide enough to take in part of the neighbours' states, so its weight in the filled states can be too high.", "r²SCAN puts Lu's filled 4f levels too high, so their centre is too shallow.", "These states are calculated without spin–orbit coupling, which would split Lu 4f.", "The remaining notes are on the crystal's structure and ground state.", "r²SCAN puts Cu's and Ag's filled d levels too high, so such a compound's gap is typically 1 to 2 eV too narrow, and can close."], "caution": "Some of these results are doubtful; see the notes after them.", "structure": {"cell": {"a": 7.179, "c": 7.266}, "sites": [["Ag", "2a", 0, 0, 0], ["Ag", "8g", 0.0917, 0.2511, 0.6674], ["Lu", "2c", 0, 0.5, 0.25], ["F", "8g", 0.0496, 0.3256, 0.9953], ["F", "8g", 0.0705, 0.2132, 0.3347]], "relaxed_in": "r²SCAN", "starting_structure": "a guess, made by putting other elements into another crystal's structure, and relaxing or resizing it with learned potentials"}, "values": {"filled_shells": {"Ag 4d": {"electrons_per_atom": 9.9, "centre_eV": -1.3, "lower_mark_eV": -3.3, "upper_mark_eV": -0.6}, "Lu 5d": {"electrons_per_atom": 1.0, "centre_eV": -4.69, "lower_mark_eV": -5.3, "upper_mark_eV": -2.1}, "Lu 4f": {"electrons_per_atom": 14.0, "centre_eV": -2.13, "lower_mark_eV": -2.6, "upper_mark_eV": -2.0}, "F 2p": {"electrons_per_atom": 5.7, "centre_eV": -3.86, "lower_mark_eV": -5.1, "upper_mark_eV": -1.4}}, "shares_within_0.3_eV_of_the_valence_band_top_percent": {"Ag 4d": 72, "F 2p": 26, "the rest": 1}, "shares_within_0.3_eV_of_the_conduction_band_bottom_percent": {"F 2p": 8, "Ag 4d": 6, "the rest": 87}, "shares_of_the_highest_filled_state_percent": {"Ag 4d": 69, "F 2p": 30, "the rest": 1}, "shares_of_the_lowest_empty_state_percent": {"Ag 4d": 7, "F 2p": 5, "the rest": 88}}, "ground_state": {"method": "r²SCAN", "program": "our DFT code", "energy_above_hull_meV_per_atom": 11, "magnetic_order": "none"}, "notes_on_the_results": {"notes": ["The rest of the states lies in shells that aren't named, such as most elements' outer s, or in no orbital, as between the atoms. At the conduction-band bottom it is so large that the named shells are a poor description. Most metals' empty p shells aren't projected on, so their neighbours' counts and shares take in part of that weight."]}, "run_times": {"this_property": ["Our DFT code, r²SCAN single point with density of states (14 atoms, 5×5×5 k-mesh, 11×11×11 k-mesh for the density of states): 18 s on 16 vCPUs (AMD EPYC)."]}}